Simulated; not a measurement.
{"material": "Fm-3m CaTe(100) on Fddd Sc₂S₃(111)", "family": "junctions of semiconductors and insulators", "design": {"substrate": "Sc2S3", "film": "CaTe", "fit": 1}, "method": "One abrupt interface between two stoichiometric slabs in vacuum, at 0 K, with the film strained to the substrate. Indices are on the axes of each space group's standard setting. Each crystal was relaxed beforehand in r²SCAN+rVV10 in VASP. The learned potential PET-MAD ranked its faces and endings, and with D3 chose the arrangement, and but for magnetic metals and some other magnets set the film's thinning and inner displacements and each slab's far face, which DFT holds as they are. r²SCAN+rVV10 in our DFT code (PAW, 480 eV, dipole correction) relaxed up to 6 Å on each side of the interface, and the same atoms of each slab alone, for up to three pairs of endings. The values are those of the pair with the highest work of separation less the cost of its two cuts, which is the potential's less what the bare slabs gain in DFT. Band edges are those of the unstrained bulk crystals in HSE06, plus any spin–orbit shift from r²SCAN in VASP, lined up by the atoms' potentials in each slab's middle, and followed to the interface along any field there.", "check_against_measurements": {"summary": "The valence offsets were compared with published measurements on 103 pairs, whatever face was measured, and the conduction offsets on 40, many of them derived from measured gaps. They were 0.91 and 0.93 eV off (root mean square). Half of the valence offsets were within 0.38 eV, but 19 missed by over 1 eV, and the worst by 3.9 eV. Sorted afterwards, those with a face that is said to be made neutral by a partly filled plane, or with a warning of a field, did no better than predicting no change, and those with a gap of over 6 eV were about 1.2 eV off. The work and the dipole are unchecked. About a fifth of the library was added after this comparison: most of its magnets, ordered alloys and semimetals, every crystal of over 24 atoms, and those with Pr, Nd or a noble gas.", "properties": {"valence offset": {"bar": "missed, with a mean error in a change of 0.92 eV, against a bar of 0.35 and 1.76 for predicting no change", "least_change_taken_as_resolved": "0.95 eV"}, "conduction offset": {"bar": "missed, with a mean error in a change of 0.70 eV, against a bar of 0.35 and 1.42 for predicting no change", "least_change_taken_as_resolved": "0.95 eV"}}}, "known_limit": "Our DFT code often warns that a k-mesh, which is shifted off Γ, lacks the crystal's symmetry. For 107 bulk crystals with that warning, the HSE06 gaps were within 0.1 eV of VASP's. Its effect on the slabs is untested.", "warnings": ["Nothing tests how far the two crystals would react in time, or whether this interface could be grown. Other faces, endings or oxygen contents can give very different values."], "substrate": {"formula": "Sc2S3", "space_group": "Fddd", "lattice_lengths_A": [7.385, 10.382, 22.053], "face": "(111)", "cells_in_the_ending": 1, "outer_planes_before_relaxing": "S, ScS at 1.0 Å, S at 1.5 Å, ScS at 2.0 Å", "on_the_relaxed_bare_face": "each element's outermost atom lies at a depth of 0.0 Å for S and 1.3 Å for Sc", "hse06_gap_eV": 1.93, "r2scan_rvv10_gap_without_spin_orbit_coupling_eV": 1.31, "spin_orbit_coupling_included": false, "bare_ionisation_energy_eV": 6.92, "bare_electron_affinity_eV": 4.99}, "film": {"formula": "CaTe", "space_group": "Fm-3m", "lattice_lengths_A": [6.36, 6.36, 6.36], "face": "(100)", "cells_in_the_ending": 1, "outer_planes_before_relaxing": "CaTe, CaTe at 3.2 Å", "on_the_relaxed_bare_face": "each element's outermost atom lies at a depth of 0.0 Å for Te and 0.2 Å for Ca", "note": "The lattice lengths are the unstrained crystal's, and the bare levels the strained film's.", "hse06_gap_eV": 2.02, "r2scan_rvv10_gap_without_spin_orbit_coupling_eV": 1.9, "spin_orbit_coupling_included": true, "bare_ionisation_energy_eV": 4.69, "bare_electron_affinity_eV": 2.67}, "fit": "7 cells of CaTe(100) on 2 of Sc₂S₃(111), with [001] along [1-10], in 145.6 Å² and 244 atoms; the film is strained by +4.2% and −1.3% in the plane and −0.3% along its normal", "values": {"valence_offset_eV": 1.51, "conduction_offset_eV": 1.6, "work_of_separation_J_per_m2": 0.41, "shortest_distance_across_A": 2.64, "interface_dipole_eV": -0.72, "alignment": "staggered (type II), with the lower conduction edge in Sc₂S₃ and the higher valence edge in CaTe"}, "standard_errors": {}, "definitions": {"valence_offset_eV": "The film's valence edge less the substrate's.", "conduction_offset_eV": "The film's conduction edge less the substrate's.", "work_of_separation_J_per_m2": "The energy to part the interface into two relaxed slabs, with the film still strained.", "shortest_distance_across_A": "The shortest distance between an atom of the substrate and one of the film.", "interface_dipole_eV": "How far joining raises the film's levels against the substrate's, from where a common vacuum level puts them."}, "search": ["the learned potential PET-MAD, with D3's dispersion, relaxed 32 placings, and has a work of separation of 0.49 J/m² for this one", "Sc₂S₃ ends, before relaxing and in one cell of its face, in S, ScS at 1.0 Å, S at 1.5 Å, ScS at 2.0 Å", "CaTe ends, before relaxing and in one cell of its face, in CaTe, CaTe at 3.2 Å"], "other_endings": [], "bonding": "shortest distance across 2.64 Å (Ca–S, the film's atom first); contacts within 1.17 times their covalent radii and 0.7 Å of both atoms' shortest: Ca–S 4.8 per nm² at 2.64–3.24 Å, Te–Sc 2.1 per nm² at 2.78–3.19 Å, Ca–Sc 0.7 per nm² at 3.65 Å", "structure": {"cell_A": [[6.371, 0.0, 0.0], [-2.09, 22.859, 0.0], [0.0, 0.0, 56.0]], "symbols": "S Sc S S Sc S Sc S S Sc Sc S S Sc S Sc S S Sc S S Sc S S Sc S Sc S S Sc Sc S S Sc S Sc S S Sc S S Sc S S Sc S Sc S S Sc Sc S S Sc S Sc S S Sc S S Sc S S Sc S Sc S S Sc Sc S S Sc S Sc S S Sc S S Sc S S Sc S Sc S S Sc Sc S S Sc S Sc S S Sc S S Sc S S Sc S Sc S S Sc Sc S S Sc S Sc S S Sc S S Sc S S Sc S Sc S S Sc Sc S S Sc S Sc S S Sc S S Sc S S Sc S Sc S S Sc Sc S S Sc S Sc S S Sc S Ca Te Ca Te Ca Te Ca Te Ca Te Ca Te Ca Te Ca Te Ca Te Ca Te Ca Te Ca Te Ca Te Ca Te Ca Te Ca Te Ca Te Ca Te Ca Te Ca Te Ca Te Ca Te Ca Te Ca Te Ca Te Ca Te Ca Te Ca Te Ca Te Ca Te Ca Te Ca Te Ca Te Ca Te Ca Te Ca Te Ca Te Ca Te Ca Te Ca Te Ca Te Ca Te", "substrate_atoms": 160, "positions_from_the_learned_potential_A": [[1.51, 8.37, 7.33], [1.22, 6.45, 8.63], [0.2, 0.52, 8.44], [3.23, 2.33, 8.96], [1.4, 9.82, 9.29], [0.12, 4.27, 9.38], [2.15, 0.36, 9.99], [3.3, 5.98, 9.89], [0.16, 7.72, 10.42], [5.38, 1.96, 10.14], [2.26, 3.77, 10.78], [3.31, 9.53, 10.87], [0.17, 11.22, 11.11], [5.45, 5.56, 11.34], [1.06, 1.65, 11.76], [2.25, 7.33, 11.83], [4.36, 3.44, 12.19], [1.21, 5.16, 12.71], [2.2, 10.92, 12.75], [4.29, 6.87, 13.24], [1.23, 8.75, 13.7], [3.29, 4.7, 14.18], [4.32, 10.46, 14.24], [5.4, 0.74, 14.73], [3.29, 8.29, 15.16], [2.22, 2.62, 15.24], [0.1, 10.02, 15.63], [5.37, 4.34, 15.69], [2.28, 6.09, 16.1], [1.15, 0.42, 16.13], [4.33, 2.18, 16.61], [5.34, 7.95, 16.65], [2.25, 9.69, 17.05], [1.15, 4.01, 17.11], [-0.97, 11.42, 17.5], [4.33, 5.74, 17.58], [0.08, 1.86, 18.02], [3.3, 3.58, 18.5], [4.33, 9.33, 18.56], [0.01, 5.28, 19.04], [3.32, 7.17, 19.51], [5.38, 3.12, 19.99], [0.04, 8.87, 20.05], [3.26, 10.59, 20.54], [5.38, 6.71, 20.97], [4.31, 1.03, 21.05], [2.19, 8.44, 21.44], [1.09, 2.76, 21.5], [4.37, 4.5, 21.9], [5.38, 10.27, 21.94], [0.05, 0.6, 22.42], [1.06, 6.36, 22.45], [4.34, 8.1, 22.86], [3.24, 2.43, 22.92], [1.12, 9.83, 23.31], [0.05, 4.16, 23.39], [2.17, 0.27, 23.82], [5.38, 1.99, 24.31], [0.05, 7.75, 24.37], [2.1, 3.7, 24.85], [5.41, 5.59, 25.34], [1.1, 1.51, 25.75], [2.15, 7.26, 25.86], [5.37, 8.99, 26.37], [1.08, 5.12, 26.72], [2.31, 10.78, 26.77], [4.26, 6.86, 27.25], [3.1, 1.18, 27.42], [-0.04, 2.92, 27.57], [1.13, 8.67, 27.74], [4.41, 10.44, 28.28], [3.15, 4.74, 28.29], [0.0, 6.54, 28.67], [5.33, 0.75, 28.59], [3.19, 8.2, 29.22], [1.85, 2.65, 29.11], [0.19, 10.16, 29.58], [0.95, 0.58, 30.09], [1.95, 5.99, 30.09], [0.8, 3.99, 30.88], [3.65, 19.8, 7.33], [3.36, 17.88, 8.63], [2.34, 11.95, 8.44], [-1.0, 13.76, 8.96], [3.54, 21.25, 9.29], [2.26, 15.7, 9.38], [4.29, 11.79, 9.99], [-0.93, 17.4, 9.89], [2.3, 19.15, 10.42], [1.15, 13.39, 10.14], [4.4, 15.2, 10.78], [-0.92, 20.96, 10.87], [2.31, 22.65, 11.11], [1.22, 16.99, 11.34], [3.2, 13.08, 11.76], [4.4, 18.76, 11.83], [0.13, 14.87, 12.19], [3.36, 16.59, 12.71], [-2.03, 22.35, 12.75], [0.06, 18.3, 13.24], [3.38, 20.18, 13.7], [-0.94, 16.13, 14.18], [0.09, 21.89, 14.24], [1.17, 12.17, 14.73], [-0.94, 19.72, 15.16], [4.36, 14.05, 15.24], [2.24, 21.45, 15.63], [1.14, 15.77, 15.69], [4.42, 17.52, 16.1], [3.29, 11.85, 16.13], [0.1, 13.61, 16.61], [1.11, 19.38, 16.65], [4.39, 21.12, 17.05], [3.29, 15.44, 17.11], [1.17, 22.85, 17.5], [0.1, 17.17, 17.58], [2.22, 13.29, 18.02], [-0.94, 15.01, 18.5], [0.1, 20.76, 18.56], [2.15, 16.71, 19.04], [-0.91, 18.6, 19.51], [1.15, 14.55, 19.99], [2.18, 20.3, 20.05], [-0.97, 22.02, 20.54], [1.15, 18.14, 20.97], [0.08, 12.46, 21.05], [4.33, 19.87, 21.44], [3.23, 14.19, 21.5], [0.14, 15.93, 21.9], [1.15, 21.7, 21.94], [2.19, 12.03, 22.42], [3.2, 17.79, 22.45], [0.11, 19.53, 22.86], [-0.99, 13.86, 22.92], [3.26, 21.26, 23.31], [2.19, 15.59, 23.39], [4.31, 11.7, 23.82], [1.15, 13.42, 24.31], [2.19, 19.18, 24.37], [4.24, 15.13, 24.85], [1.15, 17.04, 25.34], [3.3, 12.95, 25.71], [4.23, 18.74, 25.93], [1.07, 20.44, 26.46], [3.19, 16.57, 26.74], [4.33, 22.24, 26.88], [-0.04, 18.31, 27.32], [-1.01, 12.63, 27.38], [2.15, 14.27, 27.49], [3.19, 20.1, 27.87], [0.02, 21.86, 28.43], [-1.19, 16.18, 28.38], [2.08, 17.97, 28.64], [1.24, 12.12, 28.49], [-1.12, 19.55, 29.34], [4.02, 14.04, 29.09], [2.17, 21.63, 29.72], [3.31, 11.84, 30.05], [3.82, 17.24, 30.26], [2.45, 15.28, 30.46], [1.74, 5.75, 48.51], [4.93, 5.75, 48.67], [4.93, 5.75, 45.48], [1.74, 5.75, 45.43], [1.74, 5.75, 42.29], [4.92, 5.75, 42.29], [4.92, 5.75, 39.12], [1.74, 5.75, 39.12], [1.83, 5.86, 35.91], [5.01, 5.7, 35.87], [5.33, 5.77, 32.7], [2.14, 6.58, 32.81], [2.06, 12.28, 48.51], [5.24, 12.28, 48.67], [5.24, 12.28, 45.48], [2.06, 12.28, 45.43], [2.05, 12.28, 42.29], [5.24, 12.28, 42.29], [5.24, 12.28, 39.12], [2.05, 12.28, 39.12], [1.97, 12.19, 36.05], [5.14, 12.34, 35.99], [4.99, 12.2, 32.83], [1.79, 12.43, 33.08], [5.09, 9.01, 48.51], [1.9, 9.01, 48.67], [1.9, 9.02, 45.48], [5.08, 9.01, 45.43], [5.08, 9.01, 42.29], [1.89, 9.01, 42.29], [1.89, 9.01, 39.12], [5.08, 9.01, 39.12], [5.09, 9.04, 35.87], [1.9, 9.03, 36.03], [2.04, 9.6, 31.86], [5.19, 9.1, 32.76], [2.37, 18.81, 48.51], [-0.82, 18.81, 48.67], [-0.81, 18.81, 45.48], [2.37, 18.81, 45.43], [2.36, 18.81, 42.29], [-0.82, 18.81, 42.29], [-0.82, 18.81, 39.12], [2.36, 18.81, 39.12], [2.46, 18.82, 35.92], [-0.74, 18.76, 35.99], [-0.57, 18.82, 32.86], [2.59, 18.72, 32.63], [-0.97, 15.54, 48.51], [2.21, 15.55, 48.67], [2.22, 15.55, 45.48], [-0.97, 15.54, 45.43], [-0.98, 15.54, 42.29], [2.21, 15.54, 42.29], [2.21, 15.54, 39.12], [-0.98, 15.54, 39.12], [-0.98, 15.54, 35.9], [2.21, 15.59, 36.08], [2.16, 15.49, 33.06], [-0.97, 15.67, 32.59], [4.77, 2.48, 48.51], [1.59, 2.48, 48.67], [1.59, 2.49, 45.48], [4.77, 2.48, 45.43], [4.77, 2.48, 42.29], [1.58, 2.48, 42.29], [1.58, 2.48, 39.12], [4.77, 2.48, 39.12], [4.67, 2.43, 35.79], [1.49, 2.52, 35.9], [1.29, 1.99, 32.71], [4.44, 2.34, 32.6], [-0.66, 22.08, 48.51], [2.53, 22.08, 48.67], [2.53, 22.08, 45.48], [-0.66, 22.08, 45.43], [-0.67, 22.07, 42.29], [2.52, 22.07, 42.29], [2.52, 22.07, 39.12], [-0.67, 22.07, 39.12], [-0.65, 22.07, 36.02], [2.53, 22.04, 35.93], [2.53, 21.99, 32.59], [-0.64, 21.81, 33.02]], "relaxed_positions_A": [[1.51, 8.37, 7.33], [1.22, 6.45, 8.63], [0.2, 0.52, 8.44], [3.23, 2.33, 8.96], [1.4, 9.82, 9.29], [0.12, 4.27, 9.38], [2.15, 0.36, 9.99], [3.3, 5.98, 9.89], [0.16, 7.72, 10.42], [5.38, 1.96, 10.14], [2.26, 3.77, 10.78], [3.31, 9.53, 10.87], [0.17, 11.22, 11.11], [5.45, 5.56, 11.34], [1.06, 1.65, 11.76], [2.25, 7.33, 11.83], [4.36, 3.44, 12.19], [1.21, 5.16, 12.71], [2.2, 10.92, 12.75], [4.29, 6.87, 13.24], [1.23, 8.75, 13.7], [3.29, 4.7, 14.18], [4.32, 10.46, 14.24], [5.4, 0.74, 14.73], [3.29, 8.29, 15.16], [2.22, 2.62, 15.24], [0.1, 10.02, 15.63], [5.37, 4.34, 15.69], [2.28, 6.09, 16.1], [1.15, 0.42, 16.13], [4.33, 2.18, 16.61], [5.34, 7.95, 16.65], [2.25, 9.69, 17.05], [1.15, 4.01, 17.11], [-0.97, 11.42, 17.5], [4.33, 5.74, 17.58], [0.08, 1.86, 18.02], [3.3, 3.58, 18.5], [4.33, 9.33, 18.56], [0.01, 5.28, 19.04], [3.32, 7.17, 19.51], [5.38, 3.12, 19.99], [0.04, 8.87, 20.05], [3.26, 10.59, 20.54], [5.38, 6.71, 20.97], [4.31, 1.03, 21.05], [2.19, 8.44, 21.44], [1.09, 2.76, 21.5], [4.37, 4.5, 21.9], [5.38, 10.27, 21.94], [0.05, 0.6, 22.42], [1.06, 6.36, 22.45], [4.34, 8.1, 22.86], [3.24, 2.43, 22.92], [1.12, 9.83, 23.31], [0.05, 4.16, 23.39], [2.17, 0.27, 23.82], [5.38, 1.99, 24.31], [0.05, 7.75, 24.37], [2.1, 3.7, 24.85], [5.41, 5.59, 25.32], [1.11, 1.5, 25.79], [2.14, 7.27, 25.85], [5.36, 8.99, 26.35], [1.08, 5.11, 26.73], [2.31, 10.79, 26.77], [4.24, 6.87, 27.25], [3.12, 1.19, 27.41], [-0.02, 2.93, 27.58], [1.12, 8.69, 27.74], [4.41, 10.45, 28.3], [3.15, 4.75, 28.28], [0.0, 6.55, 28.64], [5.33, 0.77, 28.63], [3.19, 8.2, 29.2], [1.89, 2.67, 29.16], [0.18, 10.15, 29.58], [0.97, 0.58, 30.08], [1.94, 6.01, 30.09], [0.76, 4.0, 30.85], [3.65, 19.8, 7.33], [3.36, 17.88, 8.63], [2.34, 11.95, 8.44], [-1.0, 13.76, 8.96], [3.54, 21.25, 9.29], [2.26, 15.7, 9.38], [4.29, 11.79, 9.99], [-0.93, 17.4, 9.89], [2.3, 19.15, 10.42], [1.15, 13.39, 10.14], [4.4, 15.2, 10.78], [-0.92, 20.96, 10.87], [2.31, 22.65, 11.11], [1.22, 16.99, 11.34], [3.2, 13.08, 11.76], [4.4, 18.76, 11.83], [0.13, 14.87, 12.19], [3.36, 16.59, 12.71], [-2.03, 22.35, 12.75], [0.06, 18.3, 13.24], [3.38, 20.18, 13.7], [-0.94, 16.13, 14.18], [0.09, 21.89, 14.24], [1.17, 12.17, 14.73], [-0.94, 19.72, 15.16], [4.36, 14.05, 15.24], [2.24, 21.45, 15.63], [1.14, 15.77, 15.69], [4.42, 17.52, 16.1], [3.29, 11.85, 16.13], [0.1, 13.61, 16.61], [1.11, 19.38, 16.65], [4.39, 21.12, 17.05], [3.29, 15.44, 17.11], [1.17, 22.85, 17.5], [0.1, 17.17, 17.58], [2.22, 13.29, 18.02], [-0.94, 15.01, 18.5], [0.1, 20.76, 18.56], [2.15, 16.71, 19.04], [-0.91, 18.6, 19.51], [1.15, 14.55, 19.99], [2.18, 20.3, 20.05], [-0.97, 22.02, 20.54], [1.15, 18.14, 20.97], [0.08, 12.46, 21.05], [4.33, 19.87, 21.44], [3.23, 14.19, 21.5], [0.14, 15.93, 21.9], [1.15, 21.7, 21.94], [2.19, 12.03, 22.42], [3.2, 17.79, 22.45], [0.11, 19.53, 22.86], [-0.99, 13.86, 22.92], [3.26, 21.26, 23.31], [2.19, 15.59, 23.39], [4.31, 11.7, 23.82], [1.15, 13.42, 24.31], [2.19, 19.18, 24.37], [4.24, 15.13, 24.85], [1.15, 17.03, 25.31], [3.3, 12.94, 25.74], [4.23, 18.74, 25.9], [1.07, 20.44, 26.42], [3.18, 16.57, 26.74], [4.33, 22.27, 26.87], [-0.04, 18.31, 27.31], [-1.01, 12.64, 27.38], [2.14, 14.28, 27.49], [3.18, 20.12, 27.85], [0.03, 21.87, 28.42], [-1.2, 16.19, 28.36], [2.08, 17.98, 28.61], [1.24, 12.13, 28.53], [-1.11, 19.58, 29.29], [4.02, 14.07, 29.12], [2.18, 21.61, 29.7], [3.3, 11.85, 30.05], [3.8, 17.26, 30.28], [2.42, 15.31, 30.45], [1.74, 5.75, 48.51], [4.92, 5.75, 48.67], [4.92, 5.76, 45.48], [1.74, 5.75, 45.43], [1.73, 5.75, 42.29], [4.92, 5.75, 42.29], [4.92, 5.75, 39.12], [1.73, 5.75, 39.12], [1.82, 5.86, 35.96], [5.0, 5.69, 35.86], [5.35, 5.77, 32.73], [2.17, 6.55, 32.81], [2.05, 12.29, 48.51], [5.23, 12.29, 48.67], [5.24, 12.29, 45.48], [2.05, 12.29, 45.43], [2.04, 12.28, 42.29], [5.23, 12.28, 42.29], [5.23, 12.28, 39.12], [2.04, 12.28, 39.12], [1.96, 12.19, 36.06], [5.14, 12.33, 35.98], [5.0, 12.19, 32.88], [1.78, 12.45, 33.05], [5.08, 9.02, 48.51], [1.89, 9.02, 48.67], [1.9, 9.02, 45.48], [5.08, 9.02, 45.43], [5.07, 9.02, 42.29], [1.89, 9.02, 42.29], [1.89, 9.02, 39.12], [5.07, 9.02, 39.12], [5.08, 9.03, 35.89], [1.9, 9.03, 35.99], [2.01, 9.58, 31.97], [5.18, 9.09, 32.75], [2.36, 18.82, 48.51], [-0.82, 18.82, 48.67], [-0.82, 18.82, 45.48], [2.36, 18.82, 45.43], [2.36, 18.81, 42.29], [-0.83, 18.81, 42.29], [-0.83, 18.81, 39.12], [2.36, 18.81, 39.12], [2.44, 18.82, 35.96], [-0.76, 18.75, 35.99], [-0.6, 18.81, 32.92], [2.57, 18.72, 32.6], [-0.98, 15.55, 48.51], [2.21, 15.55, 48.67], [2.21, 15.55, 45.48], [-0.98, 15.55, 45.43], [-0.98, 15.55, 42.29], [2.2, 15.55, 42.29], [2.2, 15.55, 39.12], [-0.98, 15.55, 39.12], [-0.99, 15.53, 35.95], [2.21, 15.6, 36.07], [2.17, 15.5, 33.07], [-0.97, 15.67, 32.53], [4.77, 2.49, 48.51], [1.58, 2.49, 48.67], [1.58, 2.49, 45.48], [4.76, 2.49, 45.43], [4.76, 2.49, 42.29], [1.57, 2.49, 42.29], [1.57, 2.49, 39.12], [4.76, 2.49, 39.12], [4.66, 2.44, 35.82], [1.49, 2.52, 35.86], [1.26, 1.99, 32.72], [4.39, 2.32, 32.48], [-0.66, 22.08, 48.51], [2.52, 22.08, 48.67], [2.52, 22.09, 45.48], [-0.67, 22.08, 45.43], [-0.67, 22.08, 42.29], [2.51, 22.08, 42.29], [2.51, 22.08, 39.12], [-0.67, 22.08, 39.12], [-0.67, 22.07, 36.03], [2.52, 22.05, 35.91], [2.49, 21.98, 32.64], [-0.68, 21.8, 33.0]], "largest_force_eV_per_A": 0.033}, "run_times": ["structure search with the learned potential PET-MAD and D3 (244 atoms): 202 s on 16 vCPUs (Intel Xeon).", "r²SCAN+rVV10 potentials and edges of a bulk crystal in our DFT code, 2 runs (2 to 20 atoms): 4 to 6 s each on 16 vCPUs (AMD EPYC).", "HSE06 band edges of a bulk crystal in our DFT code (20 atoms): 10 s on 60 vCPUs (AMD EPYC).", "HSE06 band edges of a bulk crystal in our DFT code (2 atoms): 4 s on 16 vCPUs (AMD EPYC).", "r²SCAN+rVV10 relaxation of a slab in our DFT code (244 atoms): 990 s on 60 vCPUs (Intel Xeon).", "r²SCAN+rVV10 single point of a slab in our DFT code (244 atoms): 392 s on 60 vCPUs (Intel Xeon).", "r²SCAN+rVV10 relaxation of a slab in our DFT code, 2 runs (84 to 160 atoms): 124 to 417 s each on 16 vCPUs (Intel Xeon).", "r²SCAN+rVV10 single point of a slab in our DFT code, 2 runs (84 to 160 atoms): 59 to 205 s each on 16 vCPUs (AMD EPYC, Intel Xeon)."]}